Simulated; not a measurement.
{"property": "local vibrational modes of a defect", "host": "hexagonal La₂O₃", "formula": "La2O3", "defect": "Al on a site of La paired with Ge on a site of La", "symbol": "Al_La–Ge_La", "charge": "-1", "space_group_of_the_host": "P-3m1", "series": ["Local modes of Al on a site of La paired with another defect, in hexagonal La₂O₃", "Local modes of Al_La–Ge_La in hexagonal La₂O₃, by charge", "Local modes of Al_La–Ge_La(-1) across hosts"], "method": "Every value is calculated by DFT, and not measured, in the plane-wave PAW program VASP 6.6.1, and is in the meta-GGA r²SCAN unless it's under another method's name. The cell has 70 sites, on the lattice of r²SCAN in our DFT code, with one mean-value k-point, a cutoff of 500 eV and the PAW files Al, Ge_d, La_GW and O_GW_new. Its charge has a uniform background, and its forces no correction for that. Each run began with a rough one in PBEsol, from neutral atoms, whose mismatch in charge can set off a BRMIX warning there. The form and spin that it starts from were the lowest at this charge in HSE06, in a search of many sites, shapes and spins in our DFT code, on an earlier build, in which this charge is stable for some Fermi levels. That leaves out states whose carrier spreads into the host's bands. Such a search misses a lower form in about 4% of cases. r²SCAN relaxed that start, and moved the light atom (Al#1) by ±0.02 Å along three axes. The other force constants began as the perfect supercell's in r²SCAN, with guessed springs for new bonds. Those that a local mode needs were then calculated, by further moves along it, until at least 95% of it lay along calculated moves. That analysis is by our own code. To compare methods, the screened hybrid HSE06 and the GGAs PBEsol and RPBE were each set to relax the defect in that cell, and to move it there along the highest of those modes, up to three (only the highest of a degenerate set), allowing for a small change in their shape. All keep that one lattice. Each method's own would change its values. There is no dispersion term, spin–orbit coupling, temperature or zero-point expansion of the lattice.", "lab_check": "For modes of heavier atoms, r²SCAN passed a check against 45 measured lines in semiconductors, with none in an oxide. It found no mode for one. Its harmonic values of the rest were 2.0% off on average and 9% at worst, and its changes between defects in one host were 8% off, with the right sign in 269 of the 270 that were over 3%. HSE06 was about 2% off, and PBEsol and RPBE 3 to 4% too low. Over both H and heavier atoms, 45 isotope shifts were 4.6% off. Most of the measured lines were read in abstracts, reviews and tables, and no mode in a gap of the host's bands was among them.", "known_error": "In 95 defects in oxides, nitrides and other crystals with wide gaps, a cell of about twice this size changed local modes by 0.5% on average and 2.6% at most, but for one that relaxed otherwise. A 2×2×2 k-mesh changed those of about 120 defects by 0.2% on average and 3% at most. Harder PAW files at 950 eV changed 115 defects' modes by 0.5% on average and 7% at most. Moving every atom changed three defects' by at most 0.2%. A mode near a band's edge can count as local in one cell and not in another, and one can be missed if it's weakly localised, above all in a gap, or if it lies mostly on a displaced neighbour. Under 1,000 cm⁻¹ HSE06's values, which come from its forces, are now and then rough. ", "definitions": "A local mode here lies outside the perfect crystal's phonon bands (over 1% above their top, or in a gap and 2.5% clear of them), and has at least 30% of its kinetic energy on the light atoms and their neighbours. The defect's other atoms may have modes of their own, which are given apart, and only where they were calculated and lie over 2% above the bands. The point group is that of the atoms within about 3 Å of the defect, to 0.05 Å. Modes that it makes degenerate are given as one, at their mean, since the cell's shape and its k-points can split them, and can lower the point group too. Wavenumbers are harmonic unless they're called anharmonic, and are for each element's commonest isotope. Whether a mode shows in infrared absorption or Raman scattering isn't calculated. A light atom's force constants and own wavenumbers are with every other atom held, along its three principal axes, and aren't lines of a spectrum. Its quartiles are those of the wavenumbers among which its kinetic energy along that axis is shared once all atoms move. Inside the host's bands these are rough, since they rest mostly on the perfect crystal's force constants, and are no sharp lines. A small v is a vacancy.", "structure_in_r²SCAN": {"shape": "One Ge lies on a 7-fold site of La, with 3 O at 1.92 to 1.98 Å. One Al lies 0.75 Å from a 7-fold site of La, with 4 O at 1.77 to 1.83 Å. Those two atoms are 3.38 Å apart. Of the host's other atoms, these have drawn together: La–O from 3.68 to 2.91 Å.", "point_group": "C1, but within 0.15 Å of Cs", "atoms_Å": {"Al#1": "0.000 0.000 0.000", "O#2": "1.389 0.748 0.796", "O#3": "-0.096 -1.790 0.061", "O#4": "-1.608 0.822 0.061", "O#5": "0.322 0.206 -1.785", "Ge#6": "1.915 1.084 -2.568"}, "largest_force_left_eV/Å": 0.007}, "electrons_in_r²SCAN": {"net_spin_μB": 0, "least_gap_within_one_spin_at_the_k_point_eV": 3.1, "energies_of_other_net_spins_above_it_unrelaxed_eV": {"2 μB": 3.35}}, "top_of_the_host's_phonon_bands_in_r²SCAN": "552 cm⁻¹, from the force constants of a perfect cell of 120 sites. Those lack the long-range field of the longest longitudinal optical waves, which may lie higher, or in a gap. Without that field a gap among the optical bands can also close, and a mode in it then isn't listed.", "local_modes": [{"r²SCAN_wavenumber_cm⁻¹": 718, "degeneracy": 1, "lies": "30% above the host's phonon bands", "motion": "It mainly stretches O#2–Al#1.", "shares_of_its_kinetic_energy": {"O#2": 0.51, "Al#1": 0.41, "O#3": 0.02}, "moves_for_a_longest_of_1": {"Al#1": "-0.53 -0.34 -0.29", "O#2": "0.77 0.45 0.45", "O#3": "0.04 0.20 0.00", "O#4": "0.12 -0.02 0.01"}, "changes_of_bonds_with_those_moves": {"Al#1–O#2": 1.69, "Al#1–O#3": -0.56, "Al#1–O#4": -0.42, "Al#1–O#5": -0.13}, "direction_of_Al#1's_move": "65° from the c axis", "isotopes_in_r²SCAN": [{"change": "¹⁸O in place of ¹⁶O at O#2", "wavenumber_cm⁻¹": 699, "shift_cm⁻¹": -18.6}], "by_method_cm⁻¹": {"r²SCAN": 718, "HSE06": 716, "PBEsol": 689, "RPBE": 694}, "methods'_range_as_%_of_their_mean": 4.1}, {"r²SCAN_wavenumber_cm⁻¹": 665, "degeneracy": 1, "lies": "20% above the host's phonon bands", "motion": "It mainly stretches O#3–Al#1.", "shares_of_its_kinetic_energy": {"O#3": 0.51, "Al#1": 0.23, "O#5": 0.14, "O#2": 0.07}, "moves_for_a_longest_of_1": {"Al#1": "-0.18 0.48 0.08", "O#2": "0.30 0.12 0.15", "O#3": "-0.04 -1.00 0.08", "O#5": "0.18 0.08 -0.49"}, "changes_of_bonds_with_those_moves": {"Al#1–O#2": 0.26, "Al#1–O#3": 1.47, "Al#1–O#4": -0.39, "Al#1–O#5": 0.57}, "direction_of_Al#1's_move": "81° from the c axis", "isotopes_in_r²SCAN": [{"change": "¹⁸O in place of ¹⁶O at O#3", "wavenumber_cm⁻¹": 647, "shift_cm⁻¹": -17.9}], "by_method_cm⁻¹": {"r²SCAN": 665, "HSE06": 668, "PBEsol": 638, "RPBE": 644}, "methods'_range_as_%_of_their_mean": 4.5}, {"r²SCAN_wavenumber_cm⁻¹": 652, "degeneracy": 1, "lies": "18% above the host's phonon bands", "motion": "It mainly stretches O#4–Al#1.", "shares_of_its_kinetic_energy": {"O#4": 0.42, "O#5": 0.26, "Al#1": 0.23, "O#2": 0.03}, "moves_for_a_longest_of_1": {"Al#1": "0.33 -0.42 0.22", "O#2": "0.18 0.17 0.10", "O#3": "-0.03 0.06 0.00", "O#4": "-0.89 0.45 0.10", "O#5": "0.24 0.17 -0.73", "Ge#6": "-0.02 -0.01 0.05"}, "changes_of_bonds_with_those_moves": {"Al#1–O#3": -0.47, "Al#1–O#4": 1.47, "Al#1–O#5": 0.97}, "direction_of_Al#1's_move": "68° from the c axis", "by_method_cm⁻¹": {"r²SCAN": 652, "HSE06": 655, "PBEsol": 629, "RPBE": 632}, "methods'_range_as_%_of_their_mean": 4.1}, {"r²SCAN_wavenumber_cm⁻¹": 608, "degeneracy": 1, "lies": "10% above the host's phonon bands", "shares_of_its_kinetic_energy": {"Al#1": 0.25, "O#5": 0.22, "O#4": 0.2, "O#3": 0.09, "O#2": 0.03}, "moves_for_a_longest_of_1": {"Al#1": "-0.46 -0.12 0.66", "O#2": "-0.24 -0.16 -0.20", "O#3": "0.09 0.62 -0.10", "O#4": "0.85 -0.35 -0.15", "O#5": "0.35 0.22 -0.91", "Ge#6": "0.02 0.03 0.10"}, "changes_of_bonds_with_those_moves": {"Al#1–O#2": -0.23, "Al#1–O#3": -0.79, "Al#1–O#4": -1.31, "Al#1–O#5": 1.72}, "direction_of_Al#1's_move": "36° from the c axis"}], "light_atoms_in_r²SCAN": [{"atom": "Al#1", "neighbours_Å": {"O#2": 1.767, "O#3": 1.794, "O#4": 1.808, "O#5": 1.826}, "principal_axes": [{"axis": "-0.74 -0.49 -0.47", "force_constant_eV/Å²": 28.8, "own_wavenumber_cm⁻¹": 539, "quartiles_cm⁻¹": [290, 490, 720]}, {"axis": "0.52 -0.85 0.07", "force_constant_eV/Å²": 24.0, "own_wavenumber_cm⁻¹": 492, "quartiles_cm⁻¹": [270, 410, 650]}, {"axis": "-0.43 -0.20 0.88", "force_constant_eV/Å²": 18.4, "own_wavenumber_cm⁻¹": 431, "quartiles_cm⁻¹": [250, 430, 610]}]}], "bonds_by_method_Å": {"mean from Al#1 to O#2, O#3, O#4 and O#5": {"r²SCAN": 1.799, "HSE06": 1.797, "PBEsol": 1.81, "RPBE": 1.812}}, "host_crystal": {"primitive_cell_Å": ["3.9352 0.0000 0.0000", "-1.9676 3.4080 0.0000", "0.0000 0.0000 6.1270"], "supercell_matrices": {"70 sites": [[2, -1, 0], [-1, -3, -1], [1, 3, -1]]}}, "run_times": ["r²SCAN relaxation, force constants and local modes, in VASP, in the small cell (70 atoms): 10,659 s on 16 vCPUs (Intel Xeon).", "HSE06 relaxation and displacements, in VASP, in the small cell (70 atoms): 9,625 s on 32 vCPUs (Intel Xeon).", "PBEsol relaxation and displacements, in VASP, in the small cell (70 atoms): 2,075 s on 16 vCPUs (AMD EPYC).", "RPBE relaxation and displacements, in VASP, in the small cell (70 atoms): 2,033 s on 16 vCPUs (AMD EPYC).", "r²SCAN single point at another spin, in VASP, in the small cell (70 atoms): 304 s on 16 vCPUs (AMD EPYC)."]}